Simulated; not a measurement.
{"series": "Adsorption of the compounds MF4 on TiN(111), with a full layer of NH in the places of the next N", "what_changes": "the central atom M", "about": "These values are gathered from the members' own records, and the series may have further members that aren't given here. A pair of members is compared in the methods that have both. The methods disagree on it if two put it in opposite orders, each by more than any stated margin, and it's otherwise too close to tell if one is within that margin. Signs are counted likewise. A percentage is null where the mean size is within the margin. Agreement between methods doesn't show that they're right.", "quantities": [{"quantity": "adsorption energy, in eV", "methods_and_checks": ["Plane-wave PAW DFT, with one adsorbate in a periodic slab's cell. A learned potential proposed the poses, r²SCAN+rVV10 relaxed the best, and the other functionals took its lowest structure, which they relaxed again on metals and left as it was elsewhere, so another form may be lower in them. Each value is for the lowest structure found in which the adsorbate stays whole, counted from the clean slab and the free adsorbate, and is negative for binding. A member that reacted in every start, or in effect in its lowest structure, is missing. Reactions weren't searched for and no barrier was calculated, so a member with no remark on a lower product may be only metastable too. Members can also differ in their cell, as each one's coverage shows, and unlike surfaces in their slab's thickness and in how fully they're ended."], "members": [{"member": "CF4", "note": "1.1 per nm²; no bond to the surface; its class is unchecked against measurements", "r²SCAN+rVV10": -0.2, "rev-vdW-DF2": -0.15, "vdW-DF2": -0.19}, {"member": "SiF4", "note": "1.1 per nm²; no bond to the surface; its class is unchecked against measurements", "r²SCAN+rVV10": -0.26, "rev-vdW-DF2": -0.19, "vdW-DF2": -0.23}, {"member": "SF4", "note": "1.1 per nm²; hydrogen-bonded; its class is unchecked against measurements", "r²SCAN+rVV10": -0.41, "rev-vdW-DF2": -0.38, "vdW-DF2": -0.52}, {"member": "TiF4", "note": "1.1 per nm²; Ti bonded to the surface's N at 1.91 Å, hydrogen-bonded, with 1 N–H bond of the slab opened; its class is unchecked against measurements", "r²SCAN+rVV10": -1.31, "rev-vdW-DF2": -1.0, "vdW-DF2": -0.83}, {"member": "HfF4", "note": "1.1 per nm²; Hf bonded to the surface's N at 2.35 Å, hydrogen-bonded; its class is unchecked against measurements", "r²SCAN+rVV10": -1.46, "rev-vdW-DF2": -1.07, "vdW-DF2": -0.58}], "agreement": {"margin": 0.05, "all methods": {"on_each_member's_sign": {"agree": 5, "disagree": 0}, "on_each_pair's_order": {"agree": 8, "disagree": 1, "too_close_to_tell": 1}}, "rev-vdW-DF2 against r²SCAN+rVV10": {"on_each_member's_sign": {"agree": 5, "disagree": 0}, "on_each_pair's_order": {"agree": 9, "disagree": 0, "too_close_to_tell": 1}, "mean_difference": 0.17, "mean_absolute_difference_as_percent_of_the_mean_size": 23.4, "mean_absolute_difference_in_changes_between_members_as_percent_of_their_mean_size": 27.5}, "vdW-DF2 against r²SCAN+rVV10": {"on_each_member's_sign": {"agree": 5, "disagree": 0}, "on_each_pair's_order": {"agree": 8, "disagree": 1, "too_close_to_tell": 1}, "mean_difference": 0.258, "mean_absolute_difference_as_percent_of_the_mean_size": 41.5, "mean_absolute_difference_in_changes_between_members_as_percent_of_their_mean_size": 68.6}}}]}